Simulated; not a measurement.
{"film": "amorphous Ga₂O₃", "defect": "an added N₂ molecule", "series": "N₂ molecules in amorphous Ga₂O₃, from site to site", "method": "Plane-wave PAW DFT in our DFT code, at the one k-point (¼, ¼, ¼) and at the film's own fixed lattice. r²SCAN found the structures, with the middle of a smooth cutoff at 330 eV in the searches and then at 540 eV. HSE06, DD-PBE0 and HISS are single points at those structures, at 510 eV. DD-PBE0 has 1/ε∞ = 0.307 of exact exchange, by the film's calculated ε∞, and HISS is a double range-separated hybrid. An even number of electrons was relaxed without spin, and then tested for a lower magnetic state in r²SCAN, but not in the hybrids. \"HSE06, relaxed\" is no single point, but has each structure converged again in HSE06. At each charge DFT relaxed starting structures about the site. Where a first round of those gave a form of the wanted sort, with an even number of electrons, a learned potential proposed more. The lowest form of that sort was taken, which needn't be the lowest in the cell. Where hops were searched, it then settled, step by step, into any lower minimum that it reaches with its charge kept, either over less than 0.2 eV or, if that minimum is no hop away, by a way no higher than its lowest hop. The film wasn't annealed about it. Only whole, neutral N₂ was searched. The first starts lay within about 3.5 Å of the chosen O, and were followed wherever they relaxed to. No dispersion correction was added, which would lower a molecule's energy in the film. Its turning and rattling are treated as harmonic vibrations, which is crude in a wide void. A hop moves the defect by over 1.5 Å, or changes which anions are bonded to each other. It keeps its charge all the way, and in r²SCAN has a barrier back of at least 0.15 eV. Ways on which the charge leaves for a band weren't aimed at, and don't count. A hop may only cross the void that it's in, and leaving that can take several times as much, so the lowest doesn't show how mobile it is. It starts beside its cell's widest void, so the barriers to leaving that are probably higher than those between narrower places. A hop's barrier is r²SCAN's highest saddle over the start, with no zero-point energy or correction for images. Where it has several, those within 0.1 eV of that one were tested too, and some lower ones, as where its prefactor is large. Its rate adds the waiting time over any of them that lengthens the wait by a quarter or more in some method. An untested one may still be the slowest. A rate is along that one way, and counts no time in any minimum but the start. A hop's end may fall further. A single hop may be undone, so these aren't the activation energies of diffusion. Climbing-image nudged elastic bands (NEBs) ran towards the likeliest neighbouring minima. A saddle was sought at each hump, and any that converged was relaxed down both sides, until saddles, or NEBs with no hump, joined the two ends, or a few rounds had run. The lowest hops found are given, with each sort of end in turn. Rates are from harmonic transition-state theory with quantum modes and no thermal expansion, times Skodje and Truhlar's tunnelling factor for a parabolic barrier. A prefactor is one saddle's rate divided by exp(−barrier/kT), so it includes the zero-point energy, which the barrier leaves out. Every method's rate has r²SCAN's prefactor, in which any other mode within 15 cm⁻¹ of zero counts as 15. The modes are the whole cell's, at the lower cutoff. Structures and charges are r²SCAN's. A way that was still unjoined after a few rounds of NEBs was dropped, unless those put it under every joined hop, in which case more were run. In, Ga and Zn count as bonded to O, F or N within 2.65, 2.35 and 2.5 Å, and to Cl within 0.35 more. Two anions are bonded within 2.1 Å, or 2.3 with Cl. A metal's count of O leaves out an added O₂. Its bond to O is broken or made if it passes that length by 0.15 Å on both sides.", "film's_making": "The film is modelled by 8 cubic, periodic and stoichiometric cells of 180 atoms, with no surface and no hydrogen of their own. A learned potential cooled each from a melt, at 10 K/ps from 1,900 to 700 K, at no pressure. r²SCAN relaxed the cells to zero pressure, though a cube keeps a shear stress of about 1 GPa, and aged them: it put a vacancy (neutral, and +2) or a proton at each O, or a hydride beside each metal atom, relaxed, undid that and relaxed again, and kept any form that was over 0.04 eV lower with no O–O or metal–metal bond. A wider search can still find lower ones. A sputtered or ALD film isn't made so, and its structure may differ.", "known_errors": "At 14 sites of seven such defects in two compositions, r²SCAN's search was repeated with about twice the starts and paths. Two, of F and Cl in an O's place, found lower starts and hadn't ended. Of the others' 14 lowest barriers, eight stayed within 0.05 eV, and six fell, by 3 to 23%, so a lower hop is often missed. Converged again in cells four times as large, in r²SCAN at the lower cutoff, 13 barriers moved by 0.06 eV (root mean square; 4% of their mean), and one of them by about 20%. Another, which moves 26 atoms, didn't converge there. At the same structures, 94 r²SCAN barriers, none of them O₂'s, differed in VASP by 0.05 eV (root mean square; 4% of their mean), and the oxide ion's by 9%. Against the RPA at the same structures, 131 barriers of F, Cl, N₂ and the oxide ion differed by 8% in r²SCAN, 4% in HSE06, 5% in DD-PBE0 and 14% in HISS (root mean squares, over their mean of 1.3 eV). These defects' prefactors weren't tested, and nor was the harmonic approximation.", "lab_check": "We know of no measured barrier or rate that is surely this defect's, so these values are unchecked.", "cell": {"atoms": "Ga72 O108", "side_Å": 12.8, "film's_density_g/cm³": 5.26}, "site": "cell 7, site 178, an O that was chosen beside its cell's widest void", "charges": [{"charge": "0", "start": {"it_is": "an N₂ molecule", "bonds": ["N–N at 1.094 Å"], "its_anions": [{"atom": "N", "its_metals_(and_how_many_O_each_has)": "none", "Bader_charge_e": -0.04}, {"atom": "N", "its_metals_(and_how_many_O_each_has)": "none", "Bader_charge_e": -0.05}]}, "search": "12 relaxations at neighbouring places, 11 NEBs and 7 saddles, some of which may be the same", "hops": [{"hop": "N₂ moves to another place", "its_move_Å": 4.87, "saddles_on_the_way": 2, "film's_change": {"furthest_move": "N by 5.32 Å", "move_over_0.5_Å": "2 N and 1 O"}, "saddle": {"its_unstable_mode_moves_most": "N", "bonds": ["N–N at 1.099 Å"], "its_anions": [{"atom": "N", "its_metals_(and_how_many_O_each_has)": "none", "Bader_charge_e": -0.16}, {"atom": "N", "its_metals_(and_how_many_O_each_has)": "none", "Bader_charge_e": 0.05}], "atoms_within_3.5_Å_of_the_moving_N_xyz": "N 0.00 0.00 0.00; N 0.62 0.02 0.91; Ga -2.32 -0.27 0.79; O -1.09 2.16 0.61; Ga -1.20 1.75 -1.45; O 2.53 0.48 -0.45; O -1.23 -1.05 2.12; Ga 2.28 -1.36 -0.59; O 1.10 -2.47 0.60; O -2.68 0.72 -0.74; O 0.62 2.51 -1.30; Ga -0.76 -2.66 1.00; Ga 0.65 2.80 0.77; O -2.26 -1.99 0.05; O -0.68 0.66 -2.91; O 1.35 -1.82 -2.16", "imaginary_wavenumber_cm⁻¹": 52}, "end": {"it_is": "an N₂ molecule", "bonds": ["N–N at 1.094 Å"], "its_anions": [{"atom": "N", "its_metals_(and_how_many_O_each_has)": "Ga at 2.33 Å (5 O)", "Bader_charge_e": -0.04}, {"atom": "N", "its_metals_(and_how_many_O_each_has)": "none", "Bader_charge_e": -0.09}]}, "end_over_the_start_eV": {"r²SCAN": 0.96, "HSE06": 1.03, "DD-PBE0": 1.04, "HISS": 1.07, "HSE06, relaxed": 1.02}, "barrier_eV": {"r²SCAN": 2.38, "HSE06": 2.45, "DD-PBE0": 2.49, "HISS": 2.61}, "barrier's_range_across_methods": {"eV": 0.23, "percent_of_their_mean": 9}, "zero-point_change_eV": -0.02, "rates": {"100 °C": {"prefactor_THz": 8.1, "log10_of_the_rate_per_second": {"r²SCAN": -19.3, "HSE06": -20.2, "DD-PBE0": -20.8, "HISS": -22.3}, "range_in_decades": 3.1}, "250 °C": {"prefactor_THz": 7.6, "log10_of_the_rate_per_second": {"r²SCAN": -10.1, "HSE06": -10.7, "DD-PBE0": -11.1, "HISS": -12.2}, "range_in_decades": 2.2}, "400 °C": {"prefactor_THz": 7.4, "log10_of_the_rate_per_second": {"r²SCAN": -5.0, "HSE06": -5.5, "DD-PBE0": -5.8, "HISS": -6.7}, "range_in_decades": 1.7}}, "notes": ["At the saddle, a run in relaxed HSE06 failed."]}], "barriers_of_the_other_hops_that_were_found,_in_r²SCAN_at_the_lower_cutoff_eV": [2.59, 2.88]}], "note_on_the_runs": "A run of rough relaxations has up to four, with the time of all and the steps of the longest.", "run_times": ["rough r²SCAN relaxations of a search, in our DFT code, 3 runs (182 atoms): 451 to 2,740 s each on 4 vCPUs (AMD EPYC, Intel Xeon).", "rough r²SCAN bands, with their saddles and descents, in our DFT code, 11 runs (182 atoms): 319 to 7,962 s each on 4 vCPUs (AMD EPYC, Intel Xeon).", "r²SCAN saddle search and single point, in our DFT code (182 atoms): 538 s on 8 vCPUs (Intel Xeon).", "single points in HSE06, DD-PBE0, HISS, with the search for lower states, in our DFT code, 2 runs (182 atoms): 732 to 1,654 s each on 16 vCPUs (AMD EPYC, Intel Xeon).", "r²SCAN relaxation and single point, in our DFT code (182 atoms): 219 s on 8 vCPUs (AMD EPYC).", "HSE06 relaxation and single point, in our DFT code (182 atoms): 24 s on one H100.", "the whole cell's rough r²SCAN force constants, by finite differences, in our DFT code, 2 runs (182 atoms): 251 to 270 s each on one H100."]}